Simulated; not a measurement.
{"formula": "Sr5Al2Sn7", "space_group": "C2/m", "property": "Bader charges", "method": {"name": "r²SCAN, with Bader's analysis of the density", "program": "our DFT code", "known_error": "In our tests on over 100 crystals, our DFT code's and VASP's mean charges of an element differed by 0.01 e in the median, and by about 0.3 e at most, in perchlorates, where our DFT code's match a calculation with all the electrons."}, "notes": ["Sites are numbered by element in the order of the structure's list, and are given only where an element's atoms differ by 0.05 e or more.", "A Bader charge is not an oxidation state: in a salt it's usually smaller, and in an alloy it also counts how the atoms share the space.", "Our own script averages the atoms' charges, and gives any maximum of the density on a bond between two like atoms of a non-metal or metalloid to those atoms.", "Electrons between the atoms, as in an electride, count as an atom's unless the density has a maximum there.", "The values leave out spin–orbit coupling."], "caution": "The crystal's structure or ground state is in some doubt; see the notes after the results.", "structure": {"cell": {"a": 8.957, "b": 10.317, "c": 19.538, "beta": 103.91}, "sites": [["Sr", "4g", 0, 0.1963, 0], ["Sr", "4h", 0, 0.2589, 0.5], ["Sr", "4i", 0.2752, 0, 0.8531], ["Sr", "8j", 0.1489, 0.2228, 0.2906], ["Al", "4i", 0.2649, 0, 0.571], ["Al", "4i", 0.4225, 0, 0.2301], ["Sn", "4i", 0.1138, 0, 0.6712], ["Sn", "4i", 0.1161, 0, 0.1488], ["Sn", "4i", 0.1868, 0, 0.4318], ["Sn", "4i", 0.3366, 0, 0.0309], ["Sn", "4i", 0.4429, 0, 0.3668], ["Sn", "8j", 0.14, 0.2957, 0.8601]], "relaxed_in": "r²SCAN", "starting_structure": "a guess, made by putting other elements into a known structure and scaling its cell"}, "values": {"mean_charges_e": {"Sr": 1.36, "Al": 0.81, "Sn": -1.2}, "charges_of_unlike_sites_e": {"Al1": 0.85, "Al2": 0.77, "Sn1": -1.42, "Sn2": -0.89, "Sn3": -1.32, "Sn4": -0.76, "Sn5": -1.76, "Sn6": -1.14}, "mean_basin_volumes_Å3": {"Sr": 21.9, "Al": 19.0, "Sn": 41.5}}, "ground_state": {"method": "r²SCAN", "program": "our DFT code", "energy_above_hull_meV_per_atom": 37, "magnetic_order": "none"}, "notes_on_the_results": {"notes": ["The remaining notes are on the crystal's structure and ground state.", "The crystal's relaxation moved far from the starting structure."]}, "run_times": {"this_property": ["Our DFT code, r²SCAN single point with Bader charges (28 atoms, 120 k-points): 65 s on 16 vCPUs (Intel Xeon)."]}}